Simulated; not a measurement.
{"material": "P-42₁c Pd₄S(100) on I4mm BaSrTi₂O₆(100) [perovskite (110)]", "family": "metals on semiconductors and insulators", "design": {"substrate": "BaSrTi2O6", "film": "Pd4S", "fit": 1}, "method": "One abrupt interface between two stoichiometric slabs in vacuum, at 0 K, with the film strained to the substrate. Indices are on the axes of each space group's standard setting. Each crystal was relaxed beforehand in r²SCAN+rVV10 in VASP. The learned potential PET-MAD ranked its faces and endings, and with D3 chose the arrangement, and but for magnetic metals and some other magnets set the film's thinning and inner displacements and each slab's far face, which DFT holds as they are. r²SCAN+rVV10 in our DFT code (PAW, 480 eV, dipole correction) relaxed up to 6 Å on each side of the interface, and the same atoms of each slab alone, for up to three pairs of endings. The values are those of the pair with the highest work of separation less the cost of its two cuts, which is the potential's less what the bare slabs gain in DFT. Band edges are those of the unstrained bulk crystals in HSE06, plus any spin–orbit shift from r²SCAN in VASP, lined up by the atoms' potentials in each slab's middle, and followed to the interface along any field there.", "check_against_measurements": {"summary": "The barriers were compared with published measurements on 249 pairs, whatever face was measured and with a pair's two barriers related by its measured gap, and were 0.45 eV off for electrons and 0.53 for holes (root mean square), with the largest misses on wide gaps. Their differences between two substrates under one metal beat predicting none, though for electrons only narrowly without the gaps of over 5 eV, but those between two metals on one substrate didn't: they were 0.44 eV off against 0.38, though 70% of those measured at 0.2 eV or more had the right sign. The works were compared with those of 62 pairs, mostly from liquid drops on ceramics or glass and then raised by 28% (the median by which the solid metals' calculated surface energies exceed their liquids' measured surface tensions), and were 0.76 J/m² too high on average, most of all on nitrides, SiC and diamond, and their differences were worse than predicting none (1.04 against 0.54 J/m²). The dipole is unchecked. Where two metals' barriers were calculated to differ by 0.65 eV or more, the measured difference was typically a third of that, so a ranking of metals is the calculation's, and may not hold in real contacts. The 25 electron barriers that were calculated at 0.6 eV or less, with 1.5 eV or more for holes, were 0.5 eV too low on average. About a fifth of the library was added after this comparison: most of its magnets, ordered alloys and semimetals, every crystal of over 24 atoms, and those with Pr, Nd or a noble gas. Eleven electron barriers with those metals, seven of them Cr's, were then 0.77 eV off, or 0.43 without Cr on BN, which was 2.2 eV too low. Three more were stopped unfinished.", "properties": {"electron barrier": {"bar": "missed, with an error in a change of substrate of 0.63 eV, against a bar of 0.40 and 1.31 for predicting no change", "least_change_taken_as_resolved": "0.65 eV"}, "hole barrier": {"bar": "missed, with an error in a change of substrate of 0.80 eV, against a bar of 0.40 and 1.71 for predicting no change", "least_change_taken_as_resolved": "0.8 eV"}}, "failed": {"a barrier's change between two metals on one substrate": "an error of 0.44 eV, against a bar of 0.40 and 0.38 for predicting no change", "work of separation": "an error in a change of 1.04 J/m², against a bar of 0.45 and 0.54 for predicting no change"}}, "known_limit": "Against measurements of liquid metals on crystals with a gap, this method's works of separation did worse than predicting no change. They are those of ideal, clean faces, and can be many times the measured ones, above all on diamond, SiC and nitrides. Our DFT code often warns that a k-mesh, which is shifted off Γ, lacks the crystal's symmetry. For 107 bulk crystals with that warning, the HSE06 gaps were within 0.1 eV of VASP's. Its effect on the slabs is untested.", "warnings": ["BaSrTi₂O₆ is a small ordered cell, which stands for a crystal whose mixed atoms are usually disordered. Its gap and band edges may differ from a random one's by a few tenths of an eV.", "Nothing tests how far the two crystals would react in time, or whether this interface could be grown. Other faces, endings or oxygen contents can give very different values."], "caution": "Some of these results are doubtful; see the notes after them.", "substrate": {"formula": "BaSrTi2O6", "space_group": "I4mm", "lattice_lengths_A": [5.577, 5.577, 7.928], "face": "(100)", "cells_in_the_ending": 1, "outer_planes_before_relaxing": "O₂, BaSrTi₂O₂ at 1.4 Å, O₄ at 2.8 Å (the cut goes through a plane of O₄, and leaves it partly filled, with O₂)", "on_the_relaxed_bare_face": "each element's outermost atom lies at a depth of 0.0 Å for O, 0.9 Å for Ba, 1.1 Å for Sr and 1.2 Å for Ti", "hse06_gap_eV": 3.31, "r2scan_rvv10_gap_without_spin_orbit_coupling_eV": 2.23, "spin_orbit_coupling_included": true, "bare_ionisation_energy_eV": 7.02, "bare_electron_affinity_eV": 3.72}, "film": {"formula": "Pd4S", "space_group": "P-42_1c", "lattice_lengths_A": [5.136, 5.136, 5.599], "face": "(100)", "cells_in_the_ending": 1, "outer_planes_before_relaxing": "Pd, Pd₂ at 0.5 Å, Pd at 1.1 Å, S at 1.8 Å", "on_the_relaxed_bare_face": "each element's outermost atom lies at a depth of 0.0 Å for Pd and 1.1 Å for S", "note": "The lattice lengths are the unstrained crystal's, and the bare levels the strained film's.", "bare_work_function_eV": 5.0}, "fit": "3 cells of Pd₄S(100) on 2 of BaSrTi₂O₆(100), with [001] along [010], in 88.4 Å² and 215 atoms; the film is strained by +2.9% and −0.4% in the plane and −1.1% along its normal", "values": {"electron_barrier_eV": 0.2, "hole_barrier_eV": 3.1, "work_of_separation_J_per_m2": 1.1, "shortest_distance_across_A": 2.17, "interface_dipole_eV": 1.08}, "standard_errors": {"electron_barrier_eV": 0.2, "hole_barrier_eV": 0.2, "interface_dipole_eV": 0.2}, "definitions": {"electron_barrier_eV": "The substrate's conduction edge less the Fermi level.", "hole_barrier_eV": "The Fermi level less the substrate's valence edge.", "work_of_separation_J_per_m2": "The energy to part the interface into two relaxed slabs, with the film still strained.", "shortest_distance_across_A": "The shortest distance between an atom of the substrate and one of the film.", "interface_dipole_eV": "How far joining raises the film's levels against the substrate's, from where a common vacuum level puts them.", "standard_errors": "Rough allowances for tied endings, a field in a slab, charge in r²SCAN's bands or a semimetal's gap on the k-mesh. They aren't statistical, and leave out the method's own error."}, "search": ["the learned potential PET-MAD, with D3's dispersion, relaxed 64 placings of 2 pairs of endings, and has a work of separation of 1.19 J/m² for this one", "BaSrTi₂O₆ ends, before relaxing and in one cell of its face, in O₂, BaSrTi₂O₂ at 1.4 Å, O₄ at 2.8 Å (the cut goes through a plane of O₄, and leaves it partly filled, with O₂)", "Pd₄S ends, before relaxing and in one cell of its face, in Pd, Pd₂ at 0.5 Å, Pd at 1.1 Å, S at 1.8 Å", "BaSrTi₂O₆'s indices are on its ordered cell's axes, and its (100) is the (110) face of its parent perovskite"], "other_endings": ["in the same DFT with Pd₄S ending in S, Pd at 0.8 Å, Pd₂ at 1.3 Å, Pd at 1.8 Å, which ranks 0.46 J/m² behind: electron barrier 0.27 eV, hole barrier 3.04 eV, dipole +1.51 eV and work of separation 0.63 J/m², with a bare work function of 5.49 eV for Pd₄S and S–O nearest across (its joined cell's furthest atom, of O, moved 0.41 Å; less sure, for charge in r²SCAN's own bands and a slab that may have changed form)"], "bonding": "shortest distance across 2.17 Å (Pd–O, the film's atom first); contacts within 1.17 times their covalent radii and 0.7 Å of both atoms' shortest: Pd–O 9.0 per nm² at 2.17–2.35 Å, Pd–Ti 4.5 per nm² at 2.72–3.40 Å, Pd–Ba 2.3 per nm² at 3.13–3.36 Å, Pd–Sr 1.1 per nm² at 3.60 Å", "structure": {"cell_A": [[5.577, 0.0, 0.0], [0.0, 15.856, 0.0], [0.0, 0.0, 46.08]], "symbols": "O O Ba Sr Ti Ti O O O O O O Ba Sr Ti Ti O O O O O O Ba Sr Ti Ti O O O O O O Ba Sr Ti Ti O O O O O O Ba Sr Ti Ti O O O O O O Ba Sr Ti Ti O O O O O O Ba Sr Ti Ti O O O O O O Ba Sr Ti Ti O O O O O O Ba Sr Ti Ti O O O O O O Ba Sr Ti Ti O O O O O O Ba Sr Ti Ti O O O O O O Ba Sr Ti Ti O O O O O O Ba Sr Ti Ti O O O O O O Ba Sr Ti Ti O O O O S Pd Pd Pd Pd S Pd Pd Pd Pd S Pd Pd Pd Pd S Pd Pd Pd Pd S Pd Pd Pd Pd S Pd Pd Pd Pd S Pd Pd Pd Pd S Pd Pd Pd Pd S Pd Pd Pd Pd S Pd Pd Pd Pd S Pd Pd Pd Pd S Pd Pd Pd Pd S Pd Pd Pd Pd S Pd Pd Pd Pd S Pd Pd Pd Pd", "substrate_atoms": 140, "positions_from_the_learned_potential_A": [[1.21, 2.05, 7.01], [4.34, 5.78, 7.01], [5.57, 7.88, 7.93], [5.55, 3.92, 8.18], [3.04, 5.9, 8.18], [2.51, 1.96, 8.17], [2.77, 7.87, 8.05], [2.8, 3.89, 8.17], [4.06, 5.95, 9.66], [1.21, 5.86, 9.36], [1.5, 1.87, 9.66], [4.34, 1.91, 9.38], [2.77, 3.93, 10.93], [2.8, 7.92, 10.92], [5.52, 1.98, 10.89], [0.05, 5.98, 10.89], [5.57, 3.87, 10.89], [0.02, 7.84, 10.9], [1.4, 1.91, 12.29], [4.18, 1.91, 12.29], [4.19, 5.87, 12.3], [1.39, 5.87, 12.3], [0.0, 7.89, 13.69], [0.0, 3.95, 13.69], [2.79, 5.95, 13.69], [2.79, 1.98, 13.69], [2.79, 7.84, 13.69], [2.79, 3.88, 13.69], [4.19, 5.87, 15.08], [1.39, 5.87, 15.08], [1.4, 1.91, 15.09], [4.18, 1.91, 15.09], [2.79, 3.93, 16.48], [2.79, 7.92, 16.48], [0.0, 1.98, 16.48], [0.0, 5.95, 16.48], [0.0, 3.88, 16.48], [0.0, 7.84, 16.48], [1.4, 1.91, 17.87], [4.18, 1.91, 17.87], [4.19, 5.87, 17.88], [1.39, 5.87, 17.88], [0.0, 7.89, 19.27], [0.0, 3.95, 19.27], [2.79, 5.95, 19.27], [2.79, 1.98, 19.27], [2.79, 7.84, 19.27], [2.79, 3.88, 19.27], [4.15, 5.9, 20.74], [1.35, 5.87, 20.64], [1.42, 1.88, 20.72], [4.19, 1.91, 20.63], [2.81, 3.91, 22.04], [2.79, 7.92, 22.01], [0.06, 1.98, 22.08], [5.55, 5.98, 22.05], [0.01, 3.87, 22.08], [5.56, 7.84, 22.1], [1.27, 1.88, 23.56], [4.08, 1.87, 23.32], [4.33, 5.83, 23.64], [1.52, 5.93, 23.31], [0.02, 7.9, 25.12], [0.08, 3.91, 24.78], [2.66, 6.0, 24.72], [3.06, 1.94, 24.83], [2.81, 7.86, 24.82], [2.73, 3.83, 24.85], [1.3, 5.78, 25.97], [4.47, 2.05, 25.92], [1.21, 9.98, 7.01], [4.34, 13.71, 7.01], [5.57, 15.81, 7.93], [5.55, 11.84, 8.18], [3.04, 13.82, 8.18], [2.51, 9.89, 8.17], [2.77, 15.79, 8.05], [2.8, 11.82, 8.17], [4.06, 13.88, 9.66], [1.21, 13.79, 9.36], [1.5, 9.79, 9.66], [4.34, 9.83, 9.38], [2.77, 11.86, 10.93], [2.8, 15.84, 10.92], [5.52, 9.91, 10.89], [0.05, 13.91, 10.89], [5.57, 11.8, 10.89], [0.02, 15.77, 10.9], [1.4, 9.84, 12.29], [4.18, 9.84, 12.29], [4.19, 13.8, 12.3], [1.39, 13.8, 12.3], [0.0, 15.82, 13.69], [0.0, 11.88, 13.69], [2.79, 13.88, 13.69], [2.79, 9.91, 13.69], [2.79, 15.77, 13.69], [2.79, 11.81, 13.69], [4.19, 13.8, 15.08], [1.39, 13.8, 15.08], [1.4, 9.84, 15.09], [4.18, 9.84, 15.09], [2.79, 11.86, 16.48], [2.79, 15.85, 16.48], [0.0, 9.91, 16.48], [0.0, 13.88, 16.48], [0.0, 11.81, 16.48], [0.0, 15.77, 16.48], [1.4, 9.84, 17.87], [4.18, 9.84, 17.87], [4.19, 13.8, 17.88], [1.39, 13.8, 17.88], [0.0, 15.82, 19.27], [0.0, 11.88, 19.27], [2.79, 13.88, 19.27], [2.79, 9.91, 19.27], [2.79, 15.77, 19.27], [2.79, 11.81, 19.27], [4.16, 13.81, 20.74], [1.36, 13.79, 20.65], [1.44, 9.81, 20.75], [4.22, 9.86, 20.63], [2.81, 11.85, 22.01], [2.79, 0.02, 22.02], [0.05, 9.91, 22.08], [5.55, 13.9, 22.04], [0.02, 11.8, 22.1], [5.55, 15.75, 22.09], [1.24, 9.85, 23.63], [4.06, 9.79, 23.3], [4.38, 13.75, 23.66], [1.54, 13.88, 23.35], [0.07, 15.79, 25.01], [0.09, 11.87, 24.86], [2.7, 13.81, 24.72], [2.97, 9.94, 24.75], [2.88, 15.78, 24.87], [2.78, 11.83, 24.73], [1.45, 13.72, 26.1], [4.33, 10.0, 25.94], [2.82, 1.08, 39.07], [1.01, 2.2, 38.09], [3.77, 2.88, 37.96], [4.58, 0.25, 37.78], [1.82, 15.42, 37.62], [5.56, 14.3, 36.72], [2.37, 1.72, 35.84], [5.18, 1.76, 35.43], [3.76, 14.89, 35.25], [1.06, 15.14, 34.89], [3.33, 0.94, 33.98], [1.39, 2.33, 33.33], [4.17, 2.78, 32.91], [5.19, 0.13, 32.73], [2.32, 15.5, 32.39], [0.44, 14.1, 31.62], [3.03, 1.79, 30.69], [0.3, 1.61, 30.45], [4.23, 14.91, 30.31], [1.56, 14.62, 29.76], [3.45, 0.78, 28.73], [1.76, 2.12, 27.97], [4.61, 2.74, 28.0], [5.54, 0.12, 28.11], [2.52, 15.19, 27.35], [2.82, 6.37, 39.07], [1.01, 7.48, 38.09], [3.77, 8.17, 37.96], [4.58, 5.53, 37.78], [1.82, 4.85, 37.62], [5.56, 3.73, 36.72], [2.37, 7.0, 35.84], [5.18, 7.04, 35.43], [3.76, 4.32, 35.25], [1.06, 4.57, 34.89], [3.33, 6.23, 33.98], [1.39, 7.62, 33.33], [4.17, 8.06, 32.91], [5.19, 5.41, 32.73], [2.35, 4.92, 32.38], [0.58, 3.56, 31.57], [3.2, 6.96, 30.68], [0.46, 6.8, 30.58], [4.43, 4.29, 30.23], [1.69, 4.36, 29.66], [3.53, 5.82, 28.71], [1.83, 7.31, 28.19], [4.69, 7.86, 28.38], [5.49, 5.35, 27.65], [2.87, 4.52, 27.02], [2.82, 11.65, 39.07], [1.01, 12.77, 38.09], [3.77, 13.45, 37.96], [4.58, 10.82, 37.78], [1.82, 10.14, 37.62], [5.56, 9.01, 36.72], [2.37, 12.29, 35.84], [5.18, 12.33, 35.43], [3.76, 9.6, 35.25], [1.06, 9.85, 34.89], [3.33, 11.51, 33.98], [1.39, 12.91, 33.33], [4.17, 13.35, 32.91], [5.19, 10.7, 32.73], [2.32, 10.18, 32.44], [0.42, 8.82, 31.66], [2.89, 12.3, 30.71], [0.18, 12.11, 30.37], [4.19, 9.69, 30.31], [1.49, 9.51, 29.84], [3.83, 11.52, 28.8], [2.01, 12.5, 27.93], [4.84, 13.38, 27.99], [0.07, 10.43, 27.82], [2.78, 9.78, 27.6]], "relaxed_positions_A": [[1.21, 2.05, 7.01], [4.34, 5.78, 7.01], [5.57, 7.88, 7.93], [5.55, 3.92, 8.18], [3.04, 5.9, 8.18], [2.51, 1.96, 8.17], [2.77, 7.87, 8.05], [2.8, 3.89, 8.17], [4.06, 5.95, 9.66], [1.21, 5.86, 9.36], [1.5, 1.87, 9.66], [4.34, 1.91, 9.38], [2.77, 3.93, 10.93], [2.8, 7.92, 10.92], [5.52, 1.98, 10.89], [0.05, 5.98, 10.89], [5.57, 3.87, 10.89], [0.02, 7.84, 10.9], [1.4, 1.91, 12.29], [4.18, 1.91, 12.29], [4.19, 5.87, 12.3], [1.39, 5.87, 12.3], [0.0, 7.89, 13.69], [0.0, 3.95, 13.69], [2.79, 5.95, 13.69], [2.79, 1.98, 13.69], [2.79, 7.84, 13.69], [2.79, 3.88, 13.69], [4.19, 5.87, 15.08], [1.39, 5.87, 15.08], [1.4, 1.91, 15.09], [4.18, 1.91, 15.09], [2.79, 3.93, 16.48], [2.79, 7.92, 16.48], [0.0, 1.98, 16.48], [0.0, 5.95, 16.48], [0.0, 3.88, 16.48], [0.0, 7.84, 16.48], [1.4, 1.91, 17.87], [4.18, 1.91, 17.87], [4.19, 5.87, 17.88], [1.39, 5.87, 17.88], [0.0, 7.89, 19.27], [0.0, 3.95, 19.27], [2.79, 5.95, 19.27], [2.79, 1.98, 19.27], [2.79, 7.84, 19.27], [2.79, 3.88, 19.27], [4.15, 5.9, 20.73], [1.35, 5.86, 20.62], [1.42, 1.89, 20.71], [4.19, 1.92, 20.62], [2.8, 3.91, 22.04], [2.78, 7.92, 22.01], [0.05, 1.99, 22.08], [5.54, 5.98, 22.06], [0.01, 3.87, 22.06], [5.56, 7.84, 22.08], [1.25, 1.9, 23.56], [4.07, 1.87, 23.31], [4.35, 5.84, 23.63], [1.52, 5.93, 23.29], [0.0, 7.9, 25.14], [0.06, 3.91, 24.8], [2.65, 5.99, 24.72], [3.03, 1.94, 24.83], [2.8, 7.86, 24.8], [2.73, 3.84, 24.82], [1.3, 5.77, 25.96], [4.42, 2.05, 25.93], [1.21, 9.98, 7.01], [4.34, 13.71, 7.01], [5.57, 15.81, 7.93], [5.55, 11.84, 8.18], [3.04, 13.82, 8.18], [2.51, 9.89, 8.17], [2.77, 15.79, 8.05], [2.8, 11.82, 8.17], [4.06, 13.88, 9.66], [1.21, 13.79, 9.36], [1.5, 9.79, 9.66], [4.34, 9.83, 9.38], [2.77, 11.86, 10.93], [2.8, 15.84, 10.92], [5.52, 9.91, 10.89], [0.05, 13.91, 10.89], [5.57, 11.8, 10.89], [0.02, 15.77, 10.9], [1.4, 9.84, 12.29], [4.18, 9.84, 12.29], [4.19, 13.8, 12.3], [1.39, 13.8, 12.3], [0.0, 15.82, 13.69], [0.0, 11.88, 13.69], [2.79, 13.88, 13.69], [2.79, 9.91, 13.69], [2.79, 15.77, 13.69], [2.79, 11.81, 13.69], [4.19, 13.8, 15.08], [1.39, 13.8, 15.08], [1.4, 9.84, 15.09], [4.18, 9.84, 15.09], [2.79, 11.86, 16.48], [2.79, 15.85, 16.48], [0.0, 9.91, 16.48], [0.0, 13.88, 16.48], [0.0, 11.81, 16.48], [0.0, 15.77, 16.48], [1.4, 9.84, 17.87], [4.18, 9.84, 17.87], [4.19, 13.8, 17.88], [1.39, 13.8, 17.88], [0.0, 15.82, 19.27], [0.0, 11.88, 19.27], [2.79, 13.88, 19.27], [2.79, 9.91, 19.27], [2.79, 15.77, 19.27], [2.79, 11.81, 19.27], [4.15, 13.81, 20.72], [1.36, 13.79, 20.62], [1.43, 9.81, 20.73], [4.21, 9.85, 20.61], [2.8, 11.85, 22.0], [2.79, 0.02, 22.03], [0.04, 9.91, 22.08], [5.55, 13.9, 22.05], [0.01, 11.8, 22.07], [5.55, 15.76, 22.06], [1.21, 9.86, 23.62], [4.05, 9.79, 23.28], [4.39, 13.76, 23.63], [1.54, 13.89, 23.3], [0.04, 15.79, 24.99], [0.06, 11.87, 24.88], [2.67, 13.8, 24.72], [2.96, 9.93, 24.74], [2.84, 15.78, 24.84], [2.78, 11.84, 24.71], [1.39, 13.72, 26.02], [4.32, 10.0, 25.92], [2.93, 1.04, 39.09], [1.13, 2.15, 38.11], [3.89, 2.84, 37.98], [4.69, 0.21, 37.79], [1.93, 15.38, 37.64], [5.67, 14.26, 36.73], [2.48, 1.68, 35.86], [5.29, 1.72, 35.45], [3.88, 14.85, 35.26], [1.17, 15.1, 34.9], [3.45, 0.9, 34.0], [1.5, 2.29, 33.35], [4.29, 2.73, 32.93], [5.31, 0.09, 32.75], [2.45, 15.45, 32.41], [0.56, 14.06, 31.63], [3.04, 1.78, 30.71], [0.28, 1.6, 30.45], [4.32, 14.88, 30.34], [1.63, 14.77, 29.77], [3.38, 0.68, 28.77], [1.77, 2.14, 27.98], [4.62, 2.72, 27.99], [5.51, 0.12, 28.11], [2.48, 15.18, 27.28], [2.93, 6.33, 39.09], [1.13, 7.44, 38.11], [3.89, 8.13, 37.98], [4.69, 5.49, 37.79], [1.93, 4.81, 37.64], [5.67, 3.69, 36.73], [2.48, 6.96, 35.86], [5.29, 7.0, 35.45], [3.88, 4.28, 35.26], [1.17, 4.53, 34.9], [3.45, 6.19, 34.0], [1.5, 7.58, 33.35], [4.29, 8.02, 32.93], [5.31, 5.37, 32.75], [2.48, 4.88, 32.39], [0.66, 3.53, 31.61], [3.21, 7.02, 30.69], [0.45, 6.79, 30.56], [4.46, 4.24, 30.25], [1.72, 4.37, 29.67], [3.54, 5.77, 28.77], [1.87, 7.3, 28.24], [4.68, 7.86, 28.38], [5.52, 5.37, 27.69], [2.92, 4.54, 27.0], [2.93, 11.61, 39.09], [1.13, 12.73, 38.11], [3.89, 13.41, 37.98], [4.69, 10.78, 37.79], [1.93, 10.09, 37.64], [5.67, 8.97, 36.73], [2.48, 12.25, 35.86], [5.29, 12.29, 35.45], [3.88, 9.56, 35.26], [1.17, 9.81, 34.9], [3.45, 11.47, 34.0], [1.5, 12.86, 33.35], [4.29, 13.3, 32.93], [5.31, 10.66, 32.75], [2.44, 10.16, 32.44], [0.53, 8.79, 31.67], [2.92, 12.35, 30.74], [0.21, 12.13, 30.37], [4.27, 9.7, 30.34], [1.55, 9.56, 29.84], [3.7, 11.47, 28.81], [1.91, 12.52, 27.96], [4.72, 13.35, 28.03], [0.01, 10.47, 27.85], [2.75, 9.76, 27.54]], "largest_force_eV_per_A": 0.059}, "notes_on_the_results": {"warnings": ["BaSrTi₂O₆'s bare levels, and so the dipole, are those of its partly filled plane, and may be far from a real surface's. So may the line-up, where the crystals hardly bond.", "The Fermi level has reached r²SCAN's own conduction band, whose carriers hold it back, so the barriers are less sure. The edges are read just behind the relaxed atoms.", "In the joined cell, through much of the slab of Pd₄S, some distances between neighbours have changed by about 0.5 Å beyond any strain, so it may no longer have the structure that is named."]}, "run_times": ["structure search with the learned potential PET-MAD and D3 (215 atoms): 993 s on 16 vCPUs (AMD EPYC).", "r²SCAN+rVV10 potentials and edges of a bulk crystal in our DFT code (10 atoms): 10 s on 16 vCPUs (AMD EPYC).", "HSE06 band edges of a bulk crystal in our DFT code (10 atoms): 11 s on 16 vCPUs (AMD EPYC).", "r²SCAN+rVV10 relaxation of a slab in our DFT code, 5 runs (75 to 215 atoms): 264 to 3,534 s each on 16 vCPUs (Intel Xeon).", "r²SCAN+rVV10 single point of a slab in our DFT code, 2 runs (215 atoms): 362 to 481 s each on 60 vCPUs (AMD EPYC).", "r²SCAN+rVV10 single point of a slab in our DFT code, 3 runs (75 to 140 atoms): 149 to 173 s each on 16 vCPUs (Intel Xeon)."]}